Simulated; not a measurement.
{"material": "amorphous Si₅₂Mg₄₃Y₅ oxide", "family": "silicate, aluminate and oxynitride glasses", "design": {"Al": 0, "Mg": 43, "Sr": 0, "La": 0, "Y": 5, "Sc": 0, "Ta": 0, "Ti": 0, "nitrogen": 0}, "nominal_atomic_percent": {"Si": 20.43, "Mg": 16.9, "Y": 1.97, "O": 60.71}, "method": "One small cell of this glass, which a learned potential quenched from the melt. r²SCAN in the DFT code relaxed the atoms without spin, in a cell whose volume the potential had set, and HSE06 was run on the result. A gap lies between a cell's highest filled and lowest empty levels at Γ, so tail and defect states count. The formation energy is from the elements' crystals and O₂ and N₂ molecules, with no correction. The quench is many orders of magnitude faster than any real melt's, and the glass has no hydrogen or pores, so a deposited film may be denser or lighter. This composition may crystallise or unmix when it is really melted.", "check_against_measurements": "None of these values has been checked against measurements.", "atoms_in_the_cell": {"Mg": 13, "O": 48, "Si": 16, "Y": 2}, "shows_crystalline_order": false, "formation_energy_ev_per_atom": -2.971, "r2scan_gap_ev": 4.176, "hse06_gap_ev": 5.271, "relaxation": {"converged": true, "steps": 6, "energy_change_ev": -0.072, "largest_force_left_ev_per_angstrom": 0.019}, "structure_from_the_learned_potential": {"cubic_cell_side_angstrom": 10.065, "positions_angstrom": {"Mg": [[5.497, 3.289, 8.265], [9.215, 7.407, 3.044], [5.553, 6.751, 3.722], [1.163, 1.379, 3.059], [8.755, 2.118, 5.076], [7.502, 4.285, 3.483], [1.77, 0.411, 9.992], [7.026, 9.34, 3.788], [0.247, 4.32, 1.292], [2.19, 6.964, 3.057], [7.9, 8.308, 6.584], [8.658, 0.617, 8.103], [6.295, 0.79, 0.603]], "O": [[0.837, 8.317, 3.546], [1.086, 8.776, 6.16], [2.044, 2.239, 6.061], [8.909, 4.872, 9.144], [10.042, 0.687, 4.481], [4.252, 2.572, 4.402], [4.051, 6.806, 5.937], [6.051, 8.798, 0.474], [8.75, 8.549, 4.823], [6.826, 4.089, 7.178], [8.798, 8.496, 1.032], [9.291, 3.942, 4.483], [9.497, 1.899, 6.899], [1.093, 3.337, 2.815], [5.694, 5.019, 2.493], [7.06, 0.09, 7.044], [3.846, 4.16, 0.631], [0.804, 6.623, 7.802], [1.889, 8.813, 8.812], [2.876, 6.625, 1.157], [7.831, 0.413, 2.353], [1.796, 5.23, 4.74], [3.975, 8.045, 3.104], [1.396, 1.746, 8.647], [6.032, 8.369, 5.212], [5.276, 0.327, 3.179], [0.39, 0.592, 1.344], [9.318, 8.804, 7.939], [0.721, 4.117, 7.35], [7.136, 7.583, 2.677], [1.388, 4.781, 9.921], [3.448, 9.813, 1.1], [6.46, 6.819, 7.156], [3.546, 6.042, 8.832], [5.432, 2.465, 1.903], [6.91, 2.354, 4.133], [8.341, 4.366, 1.556], [5.484, 1.287, 8.84], [7.24, 6.489, 0.235], [6.819, 5.562, 4.86], [0.268, 5.78, 2.784], [2.713, 0.416, 3.553], [4.016, 3.565, 6.943], [8.735, 5.865, 6.733], [4.885, 8.833, 7.665], [6.316, 4.061, 10.051], [8.202, 0.817, 9.953], [4.518, 1.015, 6.43]], "Si": [[0.238, 9.181, 4.785], [0.779, 8.321, 7.722], [0.618, 4.527, 3.857], [7.719, 4.95, 0.203], [5.274, 4.017, 1.335], [0.914, 2.422, 7.294], [2.837, 5.372, 0.109], [3.685, 2.323, 5.931], [5.476, 1.952, 3.51], [8.911, 0.133, 1.186], [7.239, 7.879, 1.062], [5.532, 0.338, 7.513], [5.245, 7.717, 6.44], [7.147, 5.435, 6.428], [9.799, 5.34, 7.851], [3.763, 9.629, 2.747]], "Y": [[2.72, 5.366, 6.78], [3.918, 8.106, 9.815]]}}, "structure_relaxed_by_dft": {"cubic_cell_side_angstrom": 10.065, "positions_angstrom": {"Mg": [[5.457, 3.311, 8.278], [9.235, 7.395, 3.063], [5.582, 6.758, 3.698], [1.171, 1.374, 3.053], [8.785, 2.116, 5.057], [7.495, 4.28, 3.494], [1.776, 0.418, 10.004], [7.052, 9.347, 3.789], [0.251, 4.299, 1.271], [2.194, 6.958, 3.042], [7.904, 8.334, 6.596], [8.663, 0.642, 8.111], [6.291, 0.774, 0.633]], "O": [[0.854, 8.306, 3.555], [1.079, 8.773, 6.173], [2.035, 2.219, 6.075], [8.905, 4.865, 9.141], [10.059, 0.681, 4.468], [4.243, 2.582, 4.41], [4.04, 6.837, 5.953], [6.055, 8.789, 0.476], [8.761, 8.555, 4.832], [6.779, 4.125, 7.195], [8.803, 8.505, 0.993], [9.289, 3.947, 4.465], [9.497, 1.91, 6.888], [1.093, 3.326, 2.796], [5.695, 5.013, 2.498], [7.057, 0.114, 7.068], [3.846, 4.137, 0.634], [0.793, 6.619, 7.806], [1.882, 8.813, 8.816], [2.909, 6.61, 1.151], [7.826, 0.383, 2.341], [1.796, 5.198, 4.726], [3.993, 8.037, 3.111], [1.37, 1.743, 8.665], [6.025, 8.395, 5.192], [5.273, 0.321, 3.193], [0.383, 0.584, 1.343], [9.312, 8.821, 7.956], [0.728, 4.117, 7.355], [7.162, 7.585, 2.667], [1.415, 4.756, 9.936], [3.447, 9.781, 1.103], [6.469, 6.859, 7.141], [3.55, 6.011, 8.828], [5.436, 2.457, 1.909], [6.9, 2.353, 4.145], [8.343, 4.352, 1.558], [5.46, 1.294, 8.86], [7.241, 6.481, 0.236], [6.831, 5.581, 4.86], [0.282, 5.771, 2.761], [2.706, 0.4, 3.545], [3.989, 3.581, 6.941], [8.729, 5.851, 6.726], [4.876, 8.857, 7.656], [6.312, 4.057, 10.053], [8.188, 0.836, 9.954], [4.541, 1.046, 6.432]], "Si": [[0.256, 9.177, 4.784], [0.765, 8.324, 7.728], [0.618, 4.518, 3.826], [7.721, 4.939, 0.205], [5.276, 4.008, 1.343], [0.913, 2.414, 7.305], [2.849, 5.358, 0.107], [3.67, 2.331, 5.937], [5.466, 1.944, 3.526], [8.906, 0.138, 1.171], [7.257, 7.88, 1.053], [5.528, 0.36, 7.526], [5.241, 7.748, 6.431], [7.138, 5.454, 6.437], [9.793, 5.331, 7.844], [3.764, 9.614, 2.76]], "Y": [[2.699, 5.388, 6.754], [3.899, 8.089, 9.798]]}}, "run_times": ["a learned potential's quench at 7 K/ps in LAMMPS, 4 melts to a run, 4 runs (400 to 402 atoms): 3,370 to 5,062 s each on 4 vCPUs (AMD EPYC, Intel Xeon).", "a learned potential's quench of 6 small cells in LAMMPS (79 atoms): 277 s on 4 vCPUs (AMD EPYC).", "r²SCAN relaxation, 6 runs (79 to 81 atoms): 17 to 78 s each on 16 vCPUs (AMD EPYC).", "r²SCAN single point, 6 runs (79 to 81 atoms): 5 to 7 s each on 16 vCPUs (AMD EPYC).", "HSE06 single point, 6 runs (79 to 81 atoms): 14 to 26 s each on 16 vCPUs (AMD EPYC, Intel Xeon)."]}